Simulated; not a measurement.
{"series": "Pairs of C on a site of O with a defect on a site of Al in α-Al2O3, at the charge +1", "what_changes": "the partner", "about": "These values are gathered from the members' own records, and the series may have further members that aren't given here. A pair of members is compared in the methods that have both. The methods disagree on it if two put it in opposite orders, each by more than any stated margin, and it's otherwise too close to tell if one is within that margin. Signs are counted likewise. A percentage is null where the mean size is within the margin. Agreement between methods doesn't show that they're right.", "quantities": [{"quantity": "the relaxation volume with the Fermi level tied to the conduction band's edge, in Å³", "methods_and_checks": ["Plane-wave PAW DFT, from supercells' stresses, with each method on its own lattice. Against measurements, and as a share of their mean size, HSE06 missed the volumes of 12 dopants in Si, Ge, GaAs and diamond by 20% on average, the pressure shifts of 16 levels in Si, Ge, GaAs and InP by 19%, and the traceless dipoles of 6 defects in Si and diamond by 26%, with every clear sign right. Most of those levels' shifts are largely the band's own. No other host was checked, and so no oxide or nitride."], "members": [{"member": "Ca on a site of Al", "HSE06": 26.7, "DD-r²SCAN": 26.1, "r²SCAN": 26.6}, {"member": "Ge on a site of Al", "HSE06": 15.0, "DD-r²SCAN": 14.6, "r²SCAN": 14.9}, {"member": "Hf on a site of Al", "HSE06": 23.2, "DD-r²SCAN": 22.9, "r²SCAN": 23.0}, {"member": "Mg on a site of Al", "HSE06": 16.7, "DD-r²SCAN": 16.1, "r²SCAN": 16.5}, {"member": "Si on a site of Al", "HSE06": 10.7, "DD-r²SCAN": 10.5, "r²SCAN": 10.6}, {"member": "Zn on a site of Al", "HSE06": 17.2, "DD-r²SCAN": 16.7, "r²SCAN": 16.9}, {"member": "Zr on a site of Al", "HSE06": 23.3, "DD-r²SCAN": 23.2, "r²SCAN": 23.4}], "agreement": {"margin": 0.7, "all methods": {"on_each_member's_sign": {"agree": 7, "disagree": 0}, "on_each_pair's_order": {"agree": 19, "disagree": 0, "too_close_to_tell": 2}}, "DD-r²SCAN against HSE06": {"on_each_member's_sign": {"agree": 7, "disagree": 0}, "on_each_pair's_order": {"agree": 19, "disagree": 0, "too_close_to_tell": 2}, "mean_difference": -0.386, "mean_absolute_difference_as_percent_of_the_mean_size": 2.0, "mean_absolute_difference_in_changes_between_members_as_percent_of_their_mean_size": 3.5}, "r²SCAN against HSE06": {"on_each_member's_sign": {"agree": 7, "disagree": 0}, "on_each_pair's_order": {"agree": 19, "disagree": 0, "too_close_to_tell": 2}, "mean_difference": -0.129, "mean_absolute_difference_as_percent_of_the_mean_size": 0.8, "mean_absolute_difference_in_changes_between_members_as_percent_of_their_mean_size": 2.1}}}]}